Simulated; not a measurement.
{"formula": "Mg3Ir2Ga", "space_group": "Fd-3m", "property": "orbital make-up of the electronic states", "method": {"name": "r²SCAN, with Löwdin's projections of the states", "program": "our DFT code", "known_error": "In our tests on 61 crystals, our DFT code and VASP agreed within 0.05 eV on a centre and 1 point on a share nine times in ten, but another choice of orbitals often changes a share by 10 to 60% of itself, and typically moves a centre by 0.1 eV, or by 0.3 for an early metal's d and 0.7 for a metal's p."}, "notes": ["Our DFT code projects the states on free atoms' orbitals, made orthogonal by Löwdin's method, and our own script averages over energy, so counts and shares are approximate.", "A shell's centre is the mean energy of the middle 80% of its filled states, over all its element's atoms, and its marks are the means around their 10% and 90% points. Its count includes its share of the bonds, so a formally empty shell has one too.", "Energies are from the Fermi level, and states are counted down to −12 eV, or −17 for Ga 4s and Ga 4p. A shell may have gaps between its marks, so its centre is a mean and needn't be a level. Weight in a distant band can pull a mark far out, and the centre too.", "Densities of states are of both spins, and are converged to about 5%, except beside narrow peaks and in dips. Those at the Fermi level are averaged over about 0.1 eV, so beside a steep edge they take in its tail.", "These states are calculated without spin–orbit coupling, which would split Ir 5d."], "caution": "Some of these results are doubtful; see the notes after them.", "structure": {"origin_choice": 2, "cell": {"a": 11.727}, "sites": [["Mg", "48f", 0.4245, 0.125, 0.125], ["Ir", "32e", 0.2135, 0.2135, 0.2135], ["Ga", "16c", 0, 0, 0]], "relaxed_in": "r²SCAN", "starting_structure": "a guess, made by putting other elements into another crystal's structure, and relaxing or resizing it with learned potentials"}, "values": {"filled_shells": {"Ir 5d": {"electrons_per_atom": 8.5, "centre_eV": -2.44, "lower_mark_eV": -4.5, "upper_mark_eV": -1.0}, "Ga 4s": {"electrons_per_atom": 1.3, "centre_eV": -7.38, "lower_mark_eV": -9.5, "upper_mark_eV": -1.8}, "Ga 4p": {"electrons_per_atom": 2.6, "centre_eV": -4.26, "lower_mark_eV": -6.4, "upper_mark_eV": -1.2}}, "states_at_the_fermi_level_per_eV_per_atom": 0.33, "mean_states_per_eV_per_atom_in_ranges_from_the_fermi_level": {"−1.5 to 0 eV": 0.72, "−0.3 to 0 eV": 0.34, "0 to 0.3 eV": 0.3, "0 to 1.5 eV": 0.32}, "shares_at_the_fermi_level_percent": {"Ir 5d": 38, "Ga 4p": 14, "Ga 4s": 6, "the rest": 42}, "states_at_the_fermi_level_per_eV_per_atom_of_its_element": {"Ir 5d": 0.38, "Ga 4s": 0.12, "Ga 4p": 0.28}}, "ground_state": {"method": "r²SCAN", "program": "our DFT code", "energy_above_hull_meV_per_atom": 0, "magnetic_order": "none"}, "notes_on_the_results": {"notes": ["Within 1.5 eV of the Fermi level the density of states, per eV and atom and averaged over about 0.1 eV, is highest (1.55) at −1.35 eV. It stays above half of that from −2.33 to −0.98 eV, which reaches beyond those 1.5 eV. Within 1.5 eV of the Fermi level it is lowest (0.25) at +0.45 eV.", "The rest of the states lies in shells that aren't named, such as most elements' outer s, or in no orbital, as between the atoms. At the Fermi level it is so large that the named shells are a poor description. Most metals' empty p shells aren't projected on, so their neighbours' counts and shares take in part of that weight."]}, "run_times": {"this_property": ["Our DFT code, r²SCAN single point with density of states (24 atoms, 6×6×6 k-mesh, 10×10×10 k-mesh for the density of states): 36 s on 16 vCPUs (Intel Xeon)."]}}